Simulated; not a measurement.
{"formula": "Ba2Ni3Ge2", "space_group": "Pmma", "property": "Bader charges", "method": {"name": "r²SCAN, with Bader's analysis of the density", "program": "our DFT code", "known_error": "In our tests on over 100 crystals, our DFT code's and VASP's mean charges of an element differed by 0.01 e in the median, and by about 0.3 e at most, in perchlorates, where our DFT code's match a calculation with all the electrons."}, "notes": ["Sites are numbered by element in the order of the structure's list, and are given only where an element's atoms differ by 0.05 e or more.", "A Bader charge is not an oxidation state: in a salt it's usually smaller, and in an alloy it also counts how the atoms share the space.", "Our own script averages the atoms' charges, and gives any maximum of the density on a bond between two like atoms of a non-metal or metalloid to those atoms.", "Electrons between the atoms, as in an electride, count as an atom's unless the density has a maximum there."], "values": {"mean_charges_e": {"Ba": 1.08, "Ni": -0.3, "Ge": -0.63}, "charges_of_unlike_sites_e": {"Ba1": 1.14, "Ba2": 1.02, "Ni1": -0.17, "Ni2": -0.36, "Ge1": -0.46, "Ge2": -0.81}, "mean_basin_volumes_Å3": {"Ba": 28.3, "Ni": 15.3, "Ge": 23.4}}, "structure": {"cell": {"a": 9.355, "b": 4.096, "c": 7.791}, "sites": [["Ba", "2a", 0, 0, 0], ["Ba", "2f", 0.25, 0.5, 0.308], ["Ni", "2e", 0.25, 0, 0.658], ["Ni", "4j", 0.0776, 0.5, 0.6305], ["Ge", "2c", 0, 0, 0.5], ["Ge", "2f", 0.25, 0.5, 0.8425]], "relaxed_in": "r²SCAN", "starting_structure": "a guess, made by putting other elements into another crystal's structure, and relaxing or resizing it with learned potentials"}, "ground_state": {"method": "r²SCAN", "program": "our DFT code", "energy_above_hull_meV_per_atom": 93, "magnetic_order": "none"}, "run_times": {"this_property": ["Our DFT code, r²SCAN single point with Bader charges (14 atoms, 288 k-points): 29 s on 16 vCPUs (Intel Xeon)."]}}